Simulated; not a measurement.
{"title": "Ordered monolayers of R–PO(OH)₂ (R = 1H,1H,2H,2H-perfluorodecyl) on bare Cu(100)", "method": "Plane-wave PAW DFT in VASP 6.6.1, at 0 K with no vibrations. rev-vdW-DF2 relaxed the structures, and r²SCAN+rVV10, optB88-vdW and BEEF-vdW are single points on those. The three vdW-DFs use VASP's recommended PAW datasets at 500 eV, and r²SCAN+rVV10 harder ones at 600 eV. The single points have real-space projectors, a dipole correction and on a metal a finer mesh of k-points than the relaxations. Smearing is Gaussian, of 0.15 eV on a metal and otherwise 0.03, and energies are extrapolated to none. At each density, rigid molecules with extended chains were packed from random starts, the learned potential PET-MAD-S with D3 relaxed and varied the best of those, and DFT relaxed the lowest few. The free molecule is the lowest of up to four conformers, with its chain extended.", "known_errors": "This kind of calculation missed our marks against measured monolayers, each of which was compared at its measured density, or else at the one with the lowest energy per molecule. For 33 layers the change of work function was off by 0.5 to 0.6 eV (69 to 87%, by the functional), mostly too negative, which is about as poor as guessing one value. Only 8 of those were measured from a clean face, and there rev-vdW-DF2 was off by 0.4 eV (56%). The tilts of 22 were off by 23° (109%), mostly too large. The thicknesses of 13 were off by 18%, and the densities of 18 by 19%, both mostly too small. The energies are unchecked. A second, harder search of 55 random layers found a packing over 0.1 eV lower for 3 of them, by up to 0.3 eV (16%). It moved their changes of work function, which depend strongly on the packing, by about 0.14 eV (12%) on average, and by up to 1.6 eV. Finer k-points moved 16 layers' energies by at most 0.02 eV (0.3% on average). The layer is a perfect crystal with at most three molecules in its cell, on a flat face. So small a cell can space the heads unevenly, which overstates a layer's crowding. A real layer has disordered chains, domains and pinholes, and may rebuild the face, as thiolates do on Cu, Ag and Au by binding adatoms. The search started from the stated form of the head, with acidic protons free to move, so another form may be lower. No barrier to forming the layer, or to its falling apart, was calculated. The energies leave out the entropy that a gas loses on binding, and any solvent, so they don't by themselves say which density forms. ", "face": {"name": "bare Cu(100)", "made": "The slab was cut from the bulk crystal, with 4 atomic layers. The lowest 2 are held at the bulk's places. It keeps the lattice constants of r²SCAN+rVV10, and was relaxed again in each layer's own cell."}, "molecule": {"formula": "C₁₀H₆F₁₇O₃P", "smiles": "OP(=O)(O)CCC(F)(F)C(F)(F)C(F)(F)C(F)(F)C(F)(F)C(F)(F)C(F)(F)C(F)(F)F", "R": "1H,1H,2H,2H-perfluorodecyl"}, "equation": "R–PO(OH)₂ → RPO₃* + H₂", "notation": "* marks what is on the face, and a negative energy is downhill from the clean face and the gas. A tilt is from the face's normal, and the thickness runs from the clean face's highest atom to each molecule's highest, both other than H, and is averaged over the cell's molecules. The change of work function is that of the vacuum level over the face, against that under the slab.", "layers": [{"molecules_per_nm²": 3.16, "area_per_molecule_Å²": 31.7, "molecules_in_the_cell": 1, "k_points": "7×7", "energy_of_the_equation_per_molecule_eV": {"rev-vdW-DF2": -1.89, "r²SCAN+rVV10": -2.51, "optB88-vdW": -2.54, "BEEF-vdW": -1.68}, "energy_per_area_in_rev-vdW-DF2_eV_per_nm²": -6.0, "change_of_work_function_eV": {"rev-vdW-DF2": 1.64, "r²SCAN+rVV10": 1.7, "optB88-vdW": 1.67, "BEEF-vdW": 1.87}, "work_function_of_the_clean_slab_eV": {"rev-vdW-DF2": 4.81, "r²SCAN+rVV10": 4.66, "optB88-vdW": 4.85, "BEEF-vdW": 4.73}, "tilt_of_each_tail_degrees": [43], "thickness_Å": 13.5, "gauche_bonds_within_the_cell's_tails": 0, "each_molecule's_bonds_to_the_face_Å": ["O–Cu 1.95, O–Cu 1.96, O–Cu 1.99, O–Cu 2.00"], "packings_relaxed_with_the_potential": 75, "DFT's_other_packings_above_it_eV_per_molecule": [0.0, 0.05]}, {"molecules_per_nm²": 2.63, "area_per_molecule_Å²": 38.0, "molecules_in_the_cell": 1, "k_points": "8×6", "energy_of_the_equation_per_molecule_eV": {"rev-vdW-DF2": -1.91, "r²SCAN+rVV10": -2.5, "optB88-vdW": -2.5, "BEEF-vdW": -1.7}, "energy_per_area_in_rev-vdW-DF2_eV_per_nm²": -5.0, "change_of_work_function_eV": {"rev-vdW-DF2": 1.57, "r²SCAN+rVV10": 1.62, "optB88-vdW": 1.63, "BEEF-vdW": 1.77}, "work_function_of_the_clean_slab_eV": {"rev-vdW-DF2": 4.81, "r²SCAN+rVV10": 4.66, "optB88-vdW": 4.83, "BEEF-vdW": 4.73}, "tilt_of_each_tail_degrees": [52], "thickness_Å": 12.2, "gauche_bonds_within_the_cell's_tails": 0, "each_molecule's_bonds_to_the_face_Å": ["O–Cu 1.94, O–Cu 1.98, O–Cu 1.99, O–Cu 2.00"], "packings_relaxed_with_the_potential": 78, "DFT's_other_packings_above_it_eV_per_molecule": [0.03, 0.07]}, {"molecules_per_nm²": 2.25, "area_per_molecule_Å²": 44.4, "molecules_in_the_cell": 1, "k_points": "5×7", "energy_of_the_equation_per_molecule_eV": {"rev-vdW-DF2": -1.85, "r²SCAN+rVV10": -2.38, "optB88-vdW": -2.39, "BEEF-vdW": -1.69}, "energy_per_area_in_rev-vdW-DF2_eV_per_nm²": -4.2, "change_of_work_function_eV": {"rev-vdW-DF2": 1.41, "r²SCAN+rVV10": 1.44, "optB88-vdW": 1.44, "BEEF-vdW": 1.59}, "work_function_of_the_clean_slab_eV": {"rev-vdW-DF2": 4.81, "r²SCAN+rVV10": 4.65, "optB88-vdW": 4.85, "BEEF-vdW": 4.73}, "tilt_of_each_tail_degrees": [56], "thickness_Å": 11.4, "gauche_bonds_within_the_cell's_tails": 0, "each_molecule's_bonds_to_the_face_Å": ["O–Cu 1.96, O–Cu 1.97, O–Cu 1.97, O–Cu 2.00"], "packings_relaxed_with_the_potential": 80, "DFT's_other_packings_above_it_eV_per_molecule": [0.0, 0.01]}], "between_the_densities": {"molecules_per_nm²_with_the_lowest_energy_per_molecule": {"rev-vdW-DF2": 2.63, "r²SCAN+rVV10": 3.16, "optB88-vdW": 3.16, "BEEF-vdW": 2.63}, "one_density_is_within_0.05_eV_of_the_lowest_in_every_method": true, "energy_of_each_added_molecule_eV": {"from 2.25 to 2.63 per nm²": {"rev-vdW-DF2": -2.2, "r²SCAN+rVV10": -3.2, "optB88-vdW": -3.2, "BEEF-vdW": -1.8}, "from 2.63 to 3.16 per nm²": {"rev-vdW-DF2": -1.8, "r²SCAN+rVV10": -2.6, "optB88-vdW": -2.7, "BEEF-vdW": -1.6}}, "note": "An added molecule's energy is a small difference between two layers, which magnifies their errors several times."}, "structure_of_one_layer": {"molecules_per_nm²": 3.16, "cell_Å": [[-5.035, 2.518, 0.0], [-2.518, -5.035, 0.0], [0.0, 0.0, 42.0]], "atoms_Å": ["Cu -3.78 -1.26 1.00 held", "Cu -2.52 0.00 2.78 held", "Cu -3.79 -3.77 4.63", "Cu -2.46 -2.52 6.43", "Cu -3.78 1.26 1.00 held", "Cu -5.04 -2.52 2.78 held", "Cu -3.76 -1.27 4.62", "Cu -2.59 -0.05 6.47", "Cu -1.26 -1.26 1.00 held", "Cu 0.00 0.00 2.78 held", "Cu -6.29 -1.27 4.60", "Cu -5.04 0.03 6.33", "Cu -3.78 -3.78 1.00 held", "Cu -2.52 -2.52 2.78 held", "Cu -1.27 -1.24 4.62", "Cu 0.00 -0.06 6.43", "Cu -6.29 -1.26 1.00 held", "Cu -5.04 0.00 2.78 held", "Cu -3.76 1.27 4.63", "Cu -5.05 -2.43 6.47", "O -0.07 1.23 7.95", "P -1.45 1.26 8.73", "O -2.26 -0.01 8.39", "O -2.19 2.57 8.39", "C -1.00 1.18 10.47", "C 0.14 2.14 10.86", "C 0.73 1.69 12.18", "F 1.31 0.43 12.02", "F -0.25 1.57 13.13", "C 1.84 2.63 12.75", "F 2.86 2.68 11.82", "F 1.29 3.88 12.86", "C 2.44 2.22 14.14", "F 3.01 0.99 14.00", "F 1.42 2.15 15.04", "C 3.52 3.20 14.73", "F 2.95 4.43 14.86", "F 4.56 3.28 13.84", "C 4.09 2.76 16.13", "F 4.67 1.53 15.99", "F 3.05 2.68 17.01", "C 5.16 3.74 16.74", "F 6.22 3.80 15.88", "F 4.61 4.98 16.86", "C 5.70 3.32 18.15", "F 6.27 2.08 18.06", "F 4.66 3.28 19.03", "C 6.78 4.27 18.75", "F 7.17 3.77 19.95", "F 6.27 5.51 18.95", "F 7.86 4.36 17.95", "H -0.68 0.14 10.63", "H -1.90 1.36 11.08", "H -0.23 3.18 10.96", "H 0.94 2.13 10.10"]}, "run_times": ["rev-vdW-DF2 relaxation of a molecule in VASP, with the learned potential PET-MAD-S choosing the steps, 3 runs (37 atoms): 749 to 2,086 s each on 32 vCPUs (AMD EPYC).", "single points of a molecule in VASP, in rev-vdW-DF2, optB88-vdW, BEEF-vdW (37 atoms): 1,159 s on 32 vCPUs (AMD EPYC).", "single points of a molecule in VASP, in r²SCAN+rVV10 (37 atoms): 684 s on 32 vCPUs (AMD EPYC).", "rev-vdW-DF2 relaxation of a molecule in VASP, with the learned potential PET-MAD-S choosing the steps (2 atoms): 160 s on 8 vCPUs (AMD EPYC).", "single points of a molecule in VASP, in rev-vdW-DF2, optB88-vdW, BEEF-vdW (2 atoms): 206 s on 8 vCPUs (AMD EPYC).", "single points of a molecule in VASP, in r²SCAN+rVV10 (2 atoms): 183 s on 8 vCPUs (AMD EPYC).", "search over packings with the learned potential PET-MAD-S and D3, 3 runs (55 to 63 atoms): 347 to 440 s each on 16 vCPUs (AMD EPYC, Intel Xeon).", "rev-vdW-DF2 relaxation in VASP, with the learned potential PET-MAD-S choosing the steps, 9 runs (55 to 63 atoms): 1,422 to 3,401 s each on 32 vCPUs (AMD EPYC, Intel Xeon).", "rev-vdW-DF2 relaxation in VASP, with the learned potential PET-MAD-S choosing the steps, 8 runs (20 to 28 atoms): 763 to 1,358 s each on 16 vCPUs (AMD EPYC).", "single points in VASP, in rev-vdW-DF2, optB88-vdW, BEEF-vdW, 5 runs (55 to 63 atoms): 1,620 to 3,265 s each on 32 vCPUs (AMD EPYC, Intel Xeon).", "single points in VASP, in r²SCAN+rVV10, 6 runs (20 to 63 atoms): 1,141 to 3,329 s each on 32 vCPUs (AMD EPYC, Intel Xeon).", "single points in VASP, in rev-vdW-DF2, with spin, 3 runs (55 to 63 atoms): 823 to 1,221 s each on 32 vCPUs (AMD EPYC, Intel Xeon).", "single points in VASP, in rev-vdW-DF2, optB88-vdW, BEEF-vdW, 5 runs (20 to 28 atoms): 1,850 to 3,176 s each on 16 vCPUs (AMD EPYC, Intel Xeon)."]}